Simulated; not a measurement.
{"formula": "SrPtGa2", "space_group": "Cmcm", "property": "plasma frequency and Fermi velocity", "method": {"name": "r²SCAN", "program": "The DFT code and BoltzTraP2 26.3.1", "known_error": "In our tests on 28 metals, its plasma frequencies missed the measured ones by 13% in the median and were mostly too high, most of all in the magnets Fe and FeSn, at 1.7 and 2.6 times the measured."}, "notes": ["BoltzTraP2 interpolated the bands from 216 irreducible k-points. The sums over the Fermi surface are at 300 K, without spin–orbit coupling. The plasma frequency is Drude's, unscreened. All electrons are taken to have one mean free path λ, which isn't calculated. Correlations that make electrons heavier are left out."], "values": {"plasma_frequency_eV": 4.54, "rms_fermi_velocity_1e5_m_per_s": 6.04, "resistivity_times_mean_free_path_1e-16_ohm_m2": 14.8, "lowest_plasma_frequency_eV": 3.02, "highest_plasma_frequency_eV": 5.15, "resistivity_times_mean_free_path_along_best_axis_1e-16_ohm_m2": 11.3, "resistivity_times_mean_free_path_along_worst_axis_1e-16_ohm_m2": 33.1}, "structure": {"cell": {"a": 4.454, "b": 17.913, "c": 4.38}, "sites": [["Sr", "4c", 0, 0.1078, 0.25], ["Pt", "4c", 0, 0.3224, 0.25], ["Ga", "4c", 0, 0.4624, 0.25], ["Ga", "4c", 0, 0.751, 0.25]], "relaxed_in": "r²SCAN", "starting_structure": "a guess, made by putting other elements into another crystal's structure, and relaxing or resizing it with learned potentials"}, "ground_state": {"method": "r²SCAN", "program": "dft", "energy_above_hull_meV_per_atom": 0, "magnetic_order": "none"}, "notes_on_the_results": {"notes": ["The plasma frequency is 5.15 eV along a, 5.12 along c and 3.02 along b, with a root mean square of 4.54. On their own k-mesh, these sums have 0.47 states per eV and atom at the Fermi level.", "The resistivity times λ is 11.3 × 10⁻¹⁶ Ω m² along a, 11.9 along c and 33.1 along b, with a harmonic mean of 14.8."]}, "run_times": {"this_property": ["r²SCAN single point with band energies (8 atoms, 270 k-points, bands at 88 k-points): 32 s on 4 vCPUs (AMD EPYC).", "r²SCAN single point with band energies, 2 runs (8 atoms, 270 k-points): 14 s (bands at 216 k-points) and 18 s (bands at 320 k-points) on 16 vCPUs (AMD EPYC).", "BoltzTraP2, band interpolation and Boltzmann transport, 2 runs (8 atoms, 8 bands): 5 s (88 irreducible k-points) and 5 s (216 irreducible k-points) on 4 vCPUs (Intel Xeon).", "Together these used 11 vCPU-minutes."]}}